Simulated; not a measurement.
{"material": "Cmc2₁ WP₂(010) on I4₁/amd GdVO₄(110)", "family": "metals on semiconductors and insulators", "design": {"substrate": "GdVO4", "film": "WP2", "fit": 1}, "method": "One abrupt interface between two stoichiometric slabs in vacuum, at 0 K, with the film strained to the substrate. Indices are on the axes of each space group's standard setting. Each crystal was relaxed beforehand in r²SCAN+rVV10 in VASP. The learned potential PET-MAD ranked its faces and endings, and with D3 chose the arrangement, and but for magnetic metals and some other magnets set the film's thinning and inner displacements and each slab's far face, which DFT holds as they are. r²SCAN+rVV10 in our DFT code (PAW, 480 eV, dipole correction) relaxed up to 6 Å on each side of the interface, and the same atoms of each slab alone, for up to three pairs of endings. The values are those of the pair with the highest work of separation less the cost of its two cuts, which is the potential's less what the bare slabs gain in DFT. Band edges are those of the unstrained bulk crystals in HSE06, plus any spin–orbit shift from r²SCAN in VASP, lined up by the atoms' potentials in each slab's middle, and followed to the interface along any field there.", "check_against_measurements": {"summary": "The barriers were compared with published measurements on 249 pairs, whatever face was measured and with a pair's two barriers related by its measured gap, and were 0.45 eV off for electrons and 0.53 for holes (root mean square), with the largest misses on wide gaps. Their differences between two substrates under one metal beat predicting none, though for electrons only narrowly without the gaps of over 5 eV, but those between two metals on one substrate didn't: they were 0.44 eV off against 0.38, though 70% of those measured at 0.2 eV or more had the right sign. The works were compared with those of 62 pairs, mostly from liquid drops on ceramics or glass and then raised by 28% (the median by which the solid metals' calculated surface energies exceed their liquids' measured surface tensions), and were 0.76 J/m² too high on average, most of all on nitrides, SiC and diamond, and their differences were worse than predicting none (1.04 against 0.54 J/m²). The dipole is unchecked. Where two metals' barriers were calculated to differ by 0.65 eV or more, the measured difference was typically a third of that, so a ranking of metals is the calculation's, and may not hold in real contacts. The 25 electron barriers that were calculated at 0.6 eV or less, with 1.5 eV or more for holes, were 0.5 eV too low on average. About a fifth of the library was added after this comparison: most of its magnets, ordered alloys and semimetals, every crystal of over 24 atoms, and those with Pr, Nd or a noble gas. Eleven electron barriers with those metals, seven of them Cr's, were then 0.77 eV off, or 0.43 without Cr on BN, which was 2.2 eV too low. Three more were stopped unfinished.", "properties": {"electron barrier": {"bar": "missed, with an error in a change of substrate of 0.63 eV, against a bar of 0.40 and 1.31 for predicting no change", "least_change_taken_as_resolved": "0.65 eV"}, "hole barrier": {"bar": "missed, with an error in a change of substrate of 0.80 eV, against a bar of 0.40 and 1.71 for predicting no change", "least_change_taken_as_resolved": "0.8 eV"}}, "failed": {"a barrier's change between two metals on one substrate": "an error of 0.44 eV, against a bar of 0.40 and 0.38 for predicting no change", "work of separation": "an error in a change of 1.04 J/m², against a bar of 0.45 and 0.54 for predicting no change"}}, "known_limit": "Against measurements of liquid metals on crystals with a gap, this method's works of separation did worse than predicting no change. They are those of ideal, clean faces, and can be many times the measured ones, above all on diamond, SiC and nitrides. Where our DFT code holds a lanthanide's 4f shell in the core, it uses pslibrary's PAW files with an added f projector. That projector was set by agreement with VASP, so a repeat in VASP isn't wholly independent.", "warnings": ["The 4f electrons of Gd are held in the core, as for a trivalent atom, by pslibrary's PAW files with an added f projector that was set by agreement with VASP.", "Nothing tests how far the two crystals would react in time, or whether this interface could be grown. Other faces, endings or oxygen contents can give very different values."], "caution": "Some of these results are doubtful; see the notes after them.", "substrate": {"formula": "GdVO4", "space_group": "I4_1/amd", "lattice_lengths_A": [7.159, 7.159, 6.317], "face": "(110)", "cells_in_the_ending": 1, "outer_planes_before_relaxing": "O₂, GdV at 0.9 Å, O₂ at 1.9 Å, O₂ at 2.5 Å", "on_the_relaxed_bare_face": "each element's outermost atom lies at a depth of 0.0 Å for O, 0.9 Å for V and 1.1 Å for Gd", "hse06_gap_eV": 4.46, "r2scan_rvv10_gap_without_spin_orbit_coupling_eV": 3.31, "spin_orbit_coupling_included": true, "bare_ionisation_energy_eV": 8.73, "bare_electron_affinity_eV": 4.27}, "film": {"formula": "WP2", "space_group": "Cmc2_1", "lattice_lengths_A": [3.172, 11.144, 4.972], "face": "(010)", "cells_in_the_ending": 1, "outer_planes_before_relaxing": "P, WP at 1.3 Å", "on_the_relaxed_bare_face": "each element's outermost atom lies at a depth of 0.0 Å for P and 1.3 Å for W", "note": "The lattice lengths are the unstrained crystal's, and the bare levels the strained film's.", "bare_work_function_eV": 4.97}, "fit": "2 cells of WP₂(010) on 1 of GdVO₄(110), with [101] along [1-1-1], in 32.0 Å² and 84 atoms; the film is strained by +1.8% and −0.4% in the plane and −0.3% along its normal", "values": {"electron_barrier_eV": 0.42, "hole_barrier_eV": 4.04, "work_of_separation_J_per_m2": 0.88, "shortest_distance_across_A": 1.65, "interface_dipole_eV": 0.28}, "standard_errors": {"electron_barrier_eV": 0.2, "hole_barrier_eV": 0.2, "interface_dipole_eV": 0.2}, "definitions": {"electron_barrier_eV": "The substrate's conduction edge less the Fermi level.", "hole_barrier_eV": "The Fermi level less the substrate's valence edge.", "work_of_separation_J_per_m2": "The energy to part the interface into two relaxed slabs, with the film still strained.", "shortest_distance_across_A": "The shortest distance between an atom of the substrate and one of the film.", "interface_dipole_eV": "How far joining raises the film's levels against the substrate's, from where a common vacuum level puts them.", "standard_errors": "Rough allowances for tied endings, a field in a slab, charge in r²SCAN's bands or a semimetal's gap on the k-mesh. They aren't statistical, and leave out the method's own error."}, "search": ["the learned potential PET-MAD, with D3's dispersion, relaxed 32 placings, and has a work of separation of 0.87 J/m² for this one", "GdVO₄ ends, before relaxing and in one cell of its face, in O₂, GdV at 0.9 Å, O₂ at 1.9 Å, O₂ at 2.5 Å", "WP₂ ends, before relaxing and in one cell of its face, in P, WP at 1.3 Å", "the potential has no spin, and was given Y in place of Gd"], "other_endings": [], "bonding": "shortest distance across 1.65 Å (P–O, the film's atom first); contacts within 1.17 times their covalent radii and 0.7 Å of both atoms' shortest: P–O 3.1 per nm² at 1.65 Å, W–O 3.1 per nm² at 2.25 Å, P–Gd 6.3 per nm² at 2.93–3.47 Å", "structure": {"cell_A": [[5.967, 0.0, 0.0], [-2.623, 5.359, 0.0], [0.0, 0.0, 50.4]], "symbols": "O O Gd V O O O O Gd V O O O O Gd V O O O O Gd V O O O O Gd V O O O O Gd V O O O O Gd V O O O O Gd V O O P W P P W P P W P P W P P W P P W P P W P P W P P W P P W P P W P P W P", "substrate_atoms": 48, "positions_from_the_learned_potential_A": [[4.64, 1.23, 7.16], [-1.29, 4.13, 7.15], [2.98, 0.0, 8.25], [-1.31, 2.68, 8.02], [3.22, 2.31, 8.97], [0.12, 3.05, 8.98], [1.38, 0.43, 9.72], [1.96, 4.94, 9.72], [1.67, 2.68, 10.58], [-0.0, 0.0, 10.64], [-0.2, 1.41, 11.56], [3.54, 3.94, 11.55], [0.55, 3.94, 12.18], [2.79, 1.42, 12.18], [-1.31, 2.68, 13.11], [2.98, -0.0, 13.11], [-1.01, 4.93, 14.04], [4.35, 0.43, 14.04], [3.04, 3.11, 14.71], [0.3, 2.25, 14.71], [0.0, 0.0, 15.64], [1.67, 2.68, 15.64], [1.46, 4.1, 16.57], [1.88, 1.26, 16.57], [4.87, 1.26, 17.24], [-1.52, 4.1, 17.24], [2.98, -0.0, 18.17], [-1.31, 2.68, 18.17], [3.29, 2.25, 19.1], [0.06, 3.11, 19.1], [1.37, 0.43, 19.77], [1.98, 4.93, 19.77], [1.67, 2.68, 20.7], [0.0, -0.0, 20.7], [-0.21, 1.43, 21.63], [3.53, 3.94, 21.67], [0.55, 3.96, 22.29], [2.75, 1.44, 22.36], [4.66, 2.68, 23.15], [0.37, 5.36, 23.23], [-0.94, 4.88, 24.23], [4.39, 0.44, 24.13], [3.12, 3.17, 24.89], [0.42, 2.06, 24.6], [0.01, 0.0, 25.63], [1.65, 2.64, 25.61], [1.1, 4.21, 26.36], [1.8, 1.4, 26.76], [2.46, 3.1, 43.25], [2.18, 5.14, 41.87], [-0.32, 4.84, 41.9], [1.85, 3.48, 40.14], [2.64, 1.13, 39.97], [0.45, 4.36, 38.76], [1.79, 1.68, 37.64], [1.33, 3.79, 36.47], [-1.15, 3.46, 36.21], [1.0, 2.12, 34.65], [3.48, 2.45, 34.38], [-0.36, 3.01, 33.21], [2.62, 2.99, 32.09], [2.17, 5.14, 30.91], [-0.3, 4.84, 30.66], [1.92, 3.46, 29.13], [2.63, 1.12, 28.85], [0.45, 4.37, 27.86], [0.79, 0.42, 43.25], [0.5, 2.46, 41.87], [3.97, 2.16, 41.9], [0.18, 0.8, 40.14], [-1.66, 3.81, 39.97], [4.74, 1.68, 38.76], [3.46, 4.36, 37.64], [-0.34, 1.11, 36.47], [3.15, 0.78, 36.21], [2.67, 4.8, 34.65], [-0.82, 5.13, 34.38], [3.94, 0.33, 33.21], [0.95, 0.33, 32.09], [0.49, 2.46, 30.91], [3.99, 2.12, 30.67], [0.13, 0.77, 29.03], [-1.62, 3.79, 28.92], [4.7, 1.72, 27.61]], "relaxed_positions_A": [[4.64, 1.23, 7.16], [-1.29, 4.13, 7.15], [2.98, 0.0, 8.25], [-1.31, 2.68, 8.02], [3.22, 2.31, 8.97], [0.12, 3.05, 8.98], [1.38, 0.43, 9.72], [1.96, 4.94, 9.72], [1.67, 2.68, 10.58], [-0.0, 0.0, 10.64], [-0.2, 1.41, 11.56], [3.54, 3.94, 11.55], [0.55, 3.94, 12.18], [2.79, 1.42, 12.18], [-1.31, 2.68, 13.11], [2.98, 0.0, 13.11], [-1.01, 4.93, 14.04], [4.35, 0.43, 14.04], [3.04, 3.11, 14.71], [0.3, 2.25, 14.71], [0.0, 0.0, 15.64], [1.67, 2.68, 15.64], [1.46, 4.1, 16.57], [1.88, 1.26, 16.57], [4.87, 1.26, 17.24], [-1.52, 4.1, 17.24], [2.98, 0.0, 18.17], [-1.31, 2.68, 18.17], [3.29, 2.25, 19.1], [0.06, 3.11, 19.1], [1.37, 0.43, 19.77], [1.98, 4.93, 19.77], [1.67, 2.68, 20.7], [0.0, 0.0, 20.7], [-0.22, 1.43, 21.61], [3.54, 3.95, 21.65], [0.55, 3.95, 22.28], [2.75, 1.43, 22.36], [4.65, 2.67, 23.22], [0.37, 5.35, 23.24], [-0.94, 4.86, 24.24], [4.4, 0.41, 24.12], [3.12, 3.13, 24.94], [0.44, 2.05, 24.63], [0.03, -0.02, 25.72], [1.63, 2.66, 25.66], [1.09, 4.24, 26.38], [1.79, 1.43, 26.84], [2.46, 3.12, 43.29], [2.18, 5.17, 41.91], [-0.32, 4.86, 41.95], [1.85, 3.51, 40.19], [2.64, 1.16, 40.02], [0.45, 4.38, 38.81], [1.79, 1.7, 37.69], [1.33, 3.81, 36.51], [-1.14, 3.49, 36.25], [1.01, 2.14, 34.69], [3.48, 2.47, 34.43], [-0.36, 3.03, 33.25], [2.61, 3.02, 32.14], [2.16, 5.17, 30.95], [-0.32, 4.86, 30.7], [1.89, 3.53, 29.15], [2.64, 1.14, 28.9], [0.4, 4.38, 27.88], [0.79, 0.44, 43.29], [0.51, 2.49, 41.91], [3.98, 2.18, 41.95], [0.18, 0.83, 40.19], [-1.66, 3.83, 40.02], [4.75, 1.7, 38.81], [3.46, 4.38, 37.69], [-0.34, 1.14, 36.51], [3.15, 0.81, 36.25], [2.68, 4.82, 34.69], [-0.82, 5.15, 34.43], [3.94, 0.35, 33.25], [0.94, 0.35, 32.14], [0.49, 2.48, 30.94], [3.98, 2.17, 30.7], [0.1, 0.8, 29.09], [-1.65, 3.84, 28.94], [4.7, 1.75, 27.66]], "largest_force_eV_per_A": 0.048}, "notes_on_the_results": {"warnings": ["The Fermi level has reached r²SCAN's own conduction band, whose carriers hold it back, so the barriers are less sure. The edges are read just behind the relaxed atoms."]}, "run_times": ["structure search with the learned potential PET-MAD and D3 (84 atoms): 165 s on 16 vCPUs (AMD EPYC).", "r²SCAN+rVV10 potentials and edges of a bulk crystal in our DFT code (12 atoms): 6 s on 16 vCPUs (AMD EPYC).", "HSE06 band edges of a bulk crystal in our DFT code (12 atoms): 31 s on 16 vCPUs (AMD EPYC).", "r²SCAN+rVV10 relaxation of a slab in our DFT code, 2 runs (48 to 84 atoms): 135 to 1,285 s each on 16 vCPUs (AMD EPYC, Intel Xeon).", "r²SCAN+rVV10 single point of a slab in our DFT code, 2 runs (48 to 84 atoms): 196 to 521 s each on 16 vCPUs (AMD EPYC, Intel Xeon).", "r²SCAN+rVV10 relaxation of a slab in our DFT code (36 atoms): 66 s on 16 vCPUs (AMD EPYC).", "r²SCAN+rVV10 single point of a slab in our DFT code (36 atoms): 32 s on 16 vCPUs (AMD EPYC)."]}